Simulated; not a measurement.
{"formula": "La3Ni4Sb4", "space_group": "Immm", "property": "orbital make-up of the electronic states", "method": {"name": "r²SCAN, with Löwdin's projections of the states", "program": "our DFT code", "known_error": "In our tests on 61 crystals, our DFT code and VASP agreed within 0.05 eV on a centre and 1 point on a share nine times in ten, but another choice of orbitals often changes a share by 10 to 60% of itself, and typically moves a centre by 0.1 eV, or by 0.3 for an early metal's d and 0.7 for a metal's p."}, "notes": ["Our DFT code projects the states on free atoms' orbitals, made orthogonal by Löwdin's method, and our own script averages over energy, so counts and shares are approximate.", "A shell's centre is the mean energy of the middle 80% of its filled states, over all its element's atoms, and its marks are the means around their 10% and 90% points. Its count includes its share of the bonds, so a formally empty shell has one too.", "Energies are from the Fermi level, and states are counted down to −12 eV, or −17 for La 5d, Sb 5s and Sb 5p. A shell may have gaps between its marks, so its centre is a mean and needn't be a level. Weight in a distant band can pull a mark far out, and the centre too.", "Densities of states are of both spins, and are converged to about 5%, except beside narrow peaks and in dips. Those at the Fermi level are averaged over about 0.1 eV, so beside a steep edge they take in its tail.", "The rest of the states lies in shells that aren't named, such as most elements' outer s, or in no orbital, as between the atoms. Most metals' empty p shells aren't projected on, so their neighbours' counts and shares take in part of that weight.", "The d shell of La is wide enough to take in part of the neighbours' states, so its weight in the filled states and at the Fermi level can be too high.", "The f shell of La is empty in the free atom, so its count is mixed in from other states, and its weight in the filled states and at the Fermi level depends much on the projection.", "These states are calculated without spin–orbit coupling, which would split Sb 5p."], "structure": {"cell": {"a": 4.396, "b": 4.424, "c": 25.318}, "sites": [["La", "2a", 0, 0, 0], ["La", "4j", 0.5, 0, 0.3432], ["Ni", "4i", 0, 0, 0.2499], ["Ni", "4j", 0.5, 0, 0.0982], ["Sb", "4i", 0, 0, 0.442], ["Sb", "4j", 0.5, 0, 0.1978]], "relaxed_in": "r²SCAN", "starting_structure": "a guess, made by putting other elements into a known structure and scaling its cell"}, "values": {"filled_shells": {"La 5d": {"electrons_per_atom": 2.3, "centre_eV": -2.45, "lower_mark_eV": null, "upper_mark_eV": -0.3}, "La 4f": {"electrons_per_atom": 0.2, "centre_eV": -1.75, "lower_mark_eV": -4.7, "upper_mark_eV": -0.3}, "Ni 3d": {"electrons_per_atom": 9.0, "centre_eV": -1.65, "lower_mark_eV": -3.1, "upper_mark_eV": -0.7}, "Sb 5s": {"electrons_per_atom": 1.5, "centre_eV": -10.0, "lower_mark_eV": -10.9, "upper_mark_eV": -7.1}, "Sb 5p": {"electrons_per_atom": 3.6, "centre_eV": -3.42, "lower_mark_eV": -5.2, "upper_mark_eV": -1.1}}, "states_at_the_fermi_level_per_eV_per_atom": 0.43, "mean_states_per_eV_per_atom_in_ranges_from_the_fermi_level": {"−1.5 to 0 eV": 1.21, "−0.3 to 0 eV": 0.66, "0 to 0.3 eV": 0.34, "0 to 1.5 eV": 0.46}, "shares_at_the_fermi_level_percent": {"Ni 3d": 36, "La 5d": 35, "Sb 5p": 16, "La 4f": 4, "Sb 5s": 1, "the rest": 8}, "states_at_the_fermi_level_per_eV_per_atom_of_its_element": {"La 5d": 0.56, "La 4f": 0.058, "Ni 3d": 0.43, "Sb 5s": 0.011, "Sb 5p": 0.19}}, "ground_state": {"method": "r²SCAN", "program": "our DFT code", "energy_above_hull_meV_per_atom": 48, "magnetic_order": "none"}, "notes_on_the_results": {"notes": ["Part of La 5d lies far down, among the s bands, which pull its lower mark down to −7.6 eV, so that isn't given as a value.", "Within 1.5 eV of the Fermi level the density of states, per eV and atom and averaged over about 0.1 eV, is highest (3.14) at the lower end of that range. Within 1.5 eV of the Fermi level it is lowest (0.34) at +0.15 eV."]}, "run_times": {"this_property": ["Our DFT code, r²SCAN single point with density of states (11 atoms, 8×8×8 k-mesh, 15×15×15 k-mesh for the density of states): 2.0 min on 16 vCPUs (Intel Xeon)."]}}